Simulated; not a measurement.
{"formula": "Cs5CoO2Te", "space_group": "P4/mmm", "property": "band gap", "method": {"name": "HSE06, without phonons or spin–orbit coupling, but for the values that name the coupling", "program": "dft", "known_error": "In our tests on 44 magnetic insulators of 3d metals, HSE06 missed the measured gap, mostly an edge of absorption, by 0.7 eV on average, and was usually too wide."}, "notes": ["Whether the gap is direct is judged in the zone of the magnetic cell, which is twice as large as the crystal's primitive cell and folds its bands.", "HSE06 can hold up moments and open a false gap in a compound that is really a metal, as many with one d electron or a mixed valence are.", "That is with the moments along c, and is only an estimate, since a magnet's band edges may be other states in the two methods.", "The remaining notes are on the crystal's structure and ground state.", "r²SCAN+rVV10 can choose the wrong magnetic order, or give one to a crystal that really has none."], "values": {"band_gap_eV": 1.91, "gap_type": "indirect, but nearly direct", "least_direct_gap_eV": 1.93, "band_gap_with_spin_orbit_eV": 1.89}, "structure": {"cell": {"a": 5.917, "c": 9.473}, "sites": [["Cs", "1a", 0, 0, 0], ["Cs", "4i", 0, 0.5, 0.2779], ["Co", "1b", 0, 0, 0.5], ["O", "2g", 0, 0, 0.317], ["Te", "1c", 0.5, 0.5, 0]], "relaxed_in": "r²SCAN+rVV10", "starting_structure": "a guess, made by putting other elements into another crystal's structure, and relaxing or resizing it with learned potentials"}, "ground_state": {"method": "r²SCAN+rVV10", "program": "dft", "energy_above_hull_meV_per_atom": 0, "band_gap_eV": 0.51, "band_gap_with_spin_orbit_eV": 0.49, "magnetic_order": "antiferromagnetic"}, "notes_on_the_results": {"notes": ["The gap with spin–orbit coupling is HSE06's, less the 0.02 eV that the coupling takes from the gap in r²SCAN+rVV10 on this structure."]}, "run_times": {"this_property": ["HSE06 single point with band energies (18 atoms, 16 k-points, bands at 3 k-points, spin-polarised): 76 s on 16 vCPUs (Intel Xeon)."]}}